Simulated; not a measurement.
{"formula": "NaRaRhF6", "space_group": "P312", "property": "effective masses", "method": {"name": "r²SCAN without spin–orbit coupling or phonons, as the bare bands' conductivity masses, averaged over each edge's carriers at 300 K", "program": "The DFT code and BoltzTraP2 26.3.1"}, "notes": ["A carrier's mass is the harmonic mean over directions.", "The distance to the next band is the least at one k-point, among the states within 0.1 eV of the edge.", "Spin–orbit coupling on its heavy atoms can change the masses markedly.", "Coordinates of k are in the reciprocal axes of the conventional cell.", "The remaining notes are on the crystal's structure and ground state.", "Nearly all the compounds of Ra from which the hull is built are copies of like elements' compounds, so a missing competing phase is likelier than usual.", "In our tests on compounds of Rh, Ir, Pd, Pt or Au with oxygen or a halogen, the gap in r²SCAN was typically 30 to 50% narrower than HSE06's, which may itself be too wide.", "With spin–orbit coupling a gap in r²SCAN is usually too narrow, so it needn't be nearer the real one than the gap without."], "caution": "Some of these results are doubtful; see the notes after them.", "structure": {"cell": {"a": 5.636, "c": 5.684}, "sites": [["Na", "1a", 0, 0, 0], ["Ra", "1d", "1/3", "2/3", 0.5], ["Rh", "1e", "2/3", "1/3", 0], ["F", "6l", 0.3718, 0.0524, 0.7983]], "relaxed_in": "r²SCAN", "starting_structure": "a guess, made by putting other elements into a known structure and scaling its cell"}, "values": {"electron_mass_mₑ": 9.7, "electron_masses_by_direction_mₑ": {"in the ab plane": 11, "along c": 8.2}, "electron_density_of_states_mass_mₑ": 16, "effective_density_of_conduction_states_at_300_K_per_cm3": 1.6e+21, "conduction_bottom_at": "near k = (0.33, 0.33, 0.07)", "distance_to_the_next_conduction_band_eV": 0.02, "hole_mass_mₑ": 39, "hole_masses_by_direction_mₑ": {"in the ab plane": 47, "along c": 30}, "hole_density_of_states_mass_mₑ": 39, "effective_density_of_valence_states_at_300_K_per_cm3": 6.1e+21, "valence_top_at": "L", "distance_to_the_next_valence_band_eV": 0.0}, "ground_state": {"method": "r²SCAN", "program": "dft", "energy_above_hull_meV_per_atom": 0, "magnetic_order": "none"}, "notes_on_the_results": {"on_the_method": {"known_error": "We have no test on bands as narrow as its electrons' and holes', whose masses depend strongly on the functional, and whose real carriers often hop as small polarons."}}, "run_times": {"this_property": ["r²SCAN single point with band energies, 2 runs (9 atoms, 4×4×4 k-mesh): 11 s (bands at 1 k-point) and 28 s (bands at 54 k-points) on 4 vCPUs (Intel Xeon).", "r²SCAN single point with band energies, 3 runs (9 atoms, 4×4×4 k-mesh): from 16 s (bands at 320 k-points) to 32 s (bands at 262 k-points) on 16 vCPUs (Intel Xeon), summing to 71 s.", "BoltzTraP2, band interpolation and Boltzmann transport (9 atoms, 5 bands, 276 irreducible k-points): 9 s on 4 vCPUs (AMD EPYC).", "Together these used 22 vCPU-minutes."]}}